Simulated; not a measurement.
{"material": "P4₂/mnm SnO₂(100) on Pnma Zr₃N₄(101)", "family": "junctions of semiconductors and insulators", "design": {"substrate": "Zr3N4", "film": "SnO2", "fit": 1}, "method": "One abrupt interface between two stoichiometric slabs in vacuum, at 0 K, with the film strained to the substrate. Indices are on the axes of each space group's standard setting. Each crystal was relaxed beforehand in r²SCAN+rVV10 in VASP. The learned potential PET-MAD ranked its faces and endings, and with D3 chose the arrangement, and but for magnetic metals and some other magnets set the film's thinning and inner displacements and each slab's far face, which DFT holds as they are. r²SCAN+rVV10 in our DFT code (PAW, 480 eV, dipole correction) relaxed up to 6 Å on each side of the interface, and the same atoms of each slab alone, for up to three pairs of endings. The values are those of the pair with the highest work of separation less the cost of its two cuts, which is the potential's less what the bare slabs gain in DFT. Band edges are those of the unstrained bulk crystals in HSE06, plus any spin–orbit shift from r²SCAN in VASP, lined up by the atoms' potentials in each slab's middle, and followed to the interface along any field there.", "check_against_measurements": {"summary": "The valence offsets were compared with published measurements on 103 pairs, whatever face was measured, and the conduction offsets on 40, many of them derived from measured gaps. They were 0.91 and 0.93 eV off (root mean square). Half of the valence offsets were within 0.38 eV, but 19 missed by over 1 eV, and the worst by 3.9 eV. Sorted afterwards, those with a face that is said to be made neutral by a partly filled plane, or with a warning of a field, did no better than predicting no change, and those with a gap of over 6 eV were about 1.2 eV off. The work and the dipole are unchecked. About a fifth of the library was added after this comparison: most of its magnets, ordered alloys and semimetals, every crystal of over 24 atoms, and those with Pr, Nd or a noble gas.", "properties": {"valence offset": {"bar": "missed, with a mean error in a change of 0.92 eV, against a bar of 0.35 and 1.76 for predicting no change", "least_change_taken_as_resolved": "0.95 eV"}, "conduction offset": {"bar": "missed, with a mean error in a change of 0.70 eV, against a bar of 0.35 and 1.42 for predicting no change", "least_change_taken_as_resolved": "0.95 eV"}}}, "warnings": ["Only those faces of Zr₃N₄ that have small cells were tried, so it may have one of lower energy.", "Nothing tests how far the two crystals would react in time, or whether this interface could be grown. Other faces, endings or oxygen contents can give very different values."], "caution": "Some of these results are doubtful; see the notes after them.", "substrate": {"formula": "Zr3N4", "space_group": "Pnma", "lattice_lengths_A": [9.764, 3.279, 10.813], "face": "(101)", "cells_in_the_ending": 1, "outer_planes_before_relaxing": "N, Zr₂ at 0.9 Å, N₂ at 1.4 Å, ZrN₂ at 1.9 Å", "on_the_relaxed_bare_face": "each element's outermost atom lies at a depth of 0.0 Å for N and 0.8 Å for Zr", "hse06_gap_eV": 1.95, "r2scan_rvv10_gap_without_spin_orbit_coupling_eV": 1.4, "spin_orbit_coupling_included": true, "bare_ionisation_energy_eV": 5.1, "bare_electron_affinity_eV": 3.14}, "film": {"formula": "SnO2", "space_group": "P4_2/mnm", "lattice_lengths_A": [4.752, 4.752, 3.205], "face": "(100)", "cells_in_the_ending": 1, "outer_planes_before_relaxing": "O, Sn at 0.9 Å, O at 1.8 Å, O at 2.4 Å", "on_the_relaxed_bare_face": "each element's outermost atom lies at a depth of 0.0 Å for O and 1.0 Å for Sn", "note": "The lattice lengths are the unstrained crystal's, and the bare levels the strained film's.", "hse06_gap_eV": 2.85, "r2scan_rvv10_gap_without_spin_orbit_coupling_eV": 1.75, "spin_orbit_coupling_included": true, "bare_ionisation_energy_eV": 9.22, "bare_electron_affinity_eV": 6.37}, "fit": "3 cells of SnO₂(100) on 1 of Zr₃N₄(101), with [001] along [010], in 47.8 Å² and 184 atoms; the film is strained by +2.3% and +2.2% in the plane and −2.9% along its normal", "values": {"valence_offset_eV": -2.29, "conduction_offset_eV": -1.39, "work_of_separation_J_per_m2": 2.07, "shortest_distance_across_A": 1.98, "interface_dipole_eV": 1.83, "alignment": "staggered (type II), with the lower conduction edge in SnO₂ and the higher valence edge in Zr₃N₄"}, "standard_errors": {"valence_offset_eV": 0.2, "conduction_offset_eV": 0.2, "interface_dipole_eV": 0.2}, "definitions": {"valence_offset_eV": "The film's valence edge less the substrate's.", "conduction_offset_eV": "The film's conduction edge less the substrate's.", "work_of_separation_J_per_m2": "The energy to part the interface into two relaxed slabs, with the film still strained.", "shortest_distance_across_A": "The shortest distance between an atom of the substrate and one of the film.", "interface_dipole_eV": "How far joining raises the film's levels against the substrate's, from where a common vacuum level puts them.", "standard_errors": "Rough allowances for tied endings, a field in a slab, charge in r²SCAN's bands or a semimetal's gap on the k-mesh. They aren't statistical, and leave out the method's own error."}, "search": ["the learned potential PET-MAD, with D3's dispersion, relaxed 32 placings, and has a work of separation of 2.07 J/m² for this one", "Zr₃N₄ ends, before relaxing and in one cell of its face, in N, Zr₂ at 0.9 Å, N₂ at 1.4 Å, ZrN₂ at 1.9 Å", "SnO₂ ends, before relaxing and in one cell of its face, in O, Sn at 0.9 Å, O at 1.8 Å, O at 2.4 Å"], "other_endings": [], "bonding": "shortest distance across 1.98 Å (Sn–N, the film's atom first); contacts within 1.17 times their covalent radii and 0.7 Å of both atoms' shortest: Sn–N 4.2 per nm² at 1.98–2.26 Å, O–Zr 12.6 per nm² at 2.25–2.51 Å", "structure": {"cell_A": [[3.279, 0.0, 0.0], [0.0, 14.57, 0.0], [0.0, 0.0, 61.44]], "symbols": "N Zr Zr N N Zr N N Zr N Zr N N Zr Zr N N Zr N Zr N N Zr N N Zr Zr N N Zr Zr N N Zr N N Zr N Zr N N Zr Zr N N Zr N Zr N N Zr N N Zr Zr N N Zr Zr N N Zr N N Zr N Zr N N Zr Zr N N Zr N Zr N N Zr N N Zr Zr N N Zr Zr N N Zr N N Zr N Zr N N Zr Zr N N Zr N Zr N N Zr N N Zr Zr N O Sn O O Sn O O Sn O O Sn O O Sn O O Sn O O Sn O O Sn O O Sn O O Sn O O Sn O O Sn O O Sn O O Sn O O Sn O O Sn O O Sn O O Sn O O Sn O O Sn O O Sn O O Sn O O Sn O O Sn O", "substrate_atoms": 112, "positions_from_the_learned_potential_A": [[2.46, 7.88, 6.65], [2.46, 5.96, 7.42], [0.82, 8.95, 7.46], [2.46, 10.61, 7.85], [2.46, 3.89, 8.05], [0.82, 12.12, 8.32], [2.46, 13.55, 8.34], [0.82, 6.22, 8.57], [2.46, 0.86, 9.14], [0.82, 8.76, 9.51], [0.82, 4.02, 9.37], [0.82, 1.89, 9.82], [0.82, 11.64, 10.31], [2.46, 9.77, 10.35], [0.82, 6.84, 10.67], [2.46, 5.14, 10.67], [2.46, 0.16, 11.07], [2.46, 12.65, 11.43], [2.46, 7.93, 11.46], [0.82, 1.16, 11.95], [2.46, 10.57, 12.43], [0.82, 3.22, 12.51], [2.46, 4.52, 12.71], [0.82, 13.14, 12.94], [0.82, 6.15, 13.2], [2.46, 7.76, 13.5], [0.82, 10.9, 13.71], [2.46, 1.22, 13.76], [0.82, 8.9, 14.46], [2.46, 13.8, 14.51], [0.82, 2.36, 14.72], [2.46, 3.98, 15.02], [2.46, 11.56, 15.28], [0.82, 5.61, 15.51], [2.46, 6.91, 15.71], [0.82, 14.13, 15.78], [2.46, 9.03, 16.28], [0.82, 2.24, 16.78], [0.82, 12.02, 16.86], [0.82, 9.97, 17.19], [0.82, 5.06, 17.57], [2.46, 3.24, 17.63], [0.82, 0.34, 17.83], [2.46, 13.09, 17.89], [2.46, 8.18, 18.28], [2.46, 6.13, 18.61], [2.46, 1.34, 18.68], [0.82, 9.12, 19.19], [2.46, 4.02, 19.68], [0.82, 11.24, 19.76], [2.46, 12.54, 19.95], [0.82, 6.6, 20.18], [0.82, 14.17, 20.45], [2.46, 1.22, 20.75], [0.82, 4.35, 20.95], [2.46, 9.25, 21.0], [0.82, 2.36, 21.71], [2.46, 7.25, 21.76], [0.82, 10.39, 21.96], [2.46, 12.0, 22.26], [2.46, 5.01, 22.53], [0.82, 13.63, 22.76], [2.46, 0.36, 22.96], [0.82, 7.58, 23.03], [2.46, 2.48, 23.52], [0.82, 10.27, 24.03], [0.82, 5.47, 24.1], [0.82, 3.43, 24.44], [0.82, 13.09, 24.82], [2.46, 11.27, 24.88], [0.82, 8.36, 25.08], [2.46, 6.54, 25.14], [2.46, 1.63, 25.52], [2.46, 14.16, 25.85], [2.46, 9.37, 25.93], [0.82, 2.58, 26.43], [2.46, 12.05, 26.93], [0.82, 4.7, 27.0], [2.46, 6.0, 27.2], [0.82, 0.05, 27.43], [0.82, 7.63, 27.7], [2.46, 9.24, 28.0], [0.82, 12.38, 28.2], [2.46, 2.7, 28.25], [0.82, 10.38, 28.95], [2.46, 0.71, 29.0], [0.82, 3.84, 29.21], [2.46, 5.46, 29.51], [2.46, 13.04, 29.77], [0.82, 7.09, 30.0], [2.46, 8.42, 30.24], [0.82, 0.96, 30.28], [2.46, 10.49, 30.87], [0.82, 3.66, 31.23], [0.82, 13.48, 31.28], [0.82, 11.43, 31.77], [0.82, 6.48, 31.98], [2.46, 4.71, 32.06], [0.82, 1.75, 32.4], [2.46, 14.41, 32.37], [2.46, 9.72, 32.94], [2.46, 7.6, 33.13], [2.46, 2.83, 33.18], [0.82, 10.55, 33.87], [2.46, 5.52, 34.04], [0.82, 12.54, 34.55], [2.46, 13.91, 34.39], [0.82, 7.88, 34.54], [0.82, 0.97, 34.5], [2.46, 2.38, 35.19], [0.82, 5.91, 35.24], [0.82, 3.48, 36.02], [0.82, 7.57, 54.79], [2.46, 7.01, 53.76], [0.82, 5.92, 52.88], [2.46, 8.44, 52.32], [0.82, 9.37, 51.42], [2.46, 5.43, 50.5], [0.82, 7.85, 50.04], [2.46, 6.95, 49.11], [0.82, 6.06, 48.17], [2.46, 8.49, 47.75], [0.82, 9.38, 46.81], [2.46, 5.41, 45.87], [0.82, 7.84, 45.44], [2.46, 6.95, 44.5], [0.82, 6.06, 43.56], [2.46, 8.49, 43.13], [0.82, 9.38, 42.19], [2.46, 5.43, 41.24], [0.82, 7.95, 40.72], [2.46, 7.0, 39.86], [0.82, 6.04, 39.04], [2.46, 8.42, 38.27], [0.82, 9.44, 37.36], [2.46, 5.71, 36.82], [0.82, 2.72, 54.79], [2.46, 2.15, 53.76], [0.82, 1.07, 52.88], [2.46, 3.58, 52.32], [0.82, 4.52, 51.42], [2.46, 0.57, 50.5], [0.82, 3.0, 50.04], [2.46, 2.09, 49.11], [0.82, 1.21, 48.17], [2.46, 3.63, 47.75], [0.82, 4.52, 46.81], [2.46, 0.55, 45.87], [0.82, 2.98, 45.44], [2.46, 2.09, 44.5], [0.82, 1.21, 43.56], [2.46, 3.63, 43.13], [0.82, 4.52, 42.19], [2.46, 0.5, 41.21], [0.83, 2.95, 40.86], [2.46, 2.09, 39.97], [0.82, 1.22, 38.94], [2.47, 3.6, 38.64], [0.83, 4.48, 37.78], [2.46, 0.33, 36.54], [0.82, 12.43, 54.79], [2.46, 11.87, 53.76], [0.82, 10.78, 52.88], [2.46, 13.3, 52.32], [0.82, 14.23, 51.42], [2.46, 10.29, 50.5], [0.82, 12.71, 50.04], [2.46, 11.8, 49.11], [0.82, 10.92, 48.17], [2.46, 13.34, 47.75], [0.82, 14.23, 46.81], [2.46, 10.26, 45.87], [0.82, 12.69, 45.44], [2.46, 11.8, 44.5], [0.82, 10.92, 43.56], [2.46, 13.34, 43.13], [0.82, 14.23, 42.19], [2.46, 10.27, 41.22], [0.82, 12.72, 40.71], [2.46, 11.74, 39.85], [0.82, 10.89, 38.82], [2.46, 13.21, 38.38], [0.82, 14.26, 37.66], [2.46, 10.09, 36.23]], "relaxed_positions_A": [[2.46, 7.88, 6.65], [2.46, 5.96, 7.42], [0.82, 8.95, 7.46], [2.46, 10.61, 7.85], [2.46, 3.89, 8.05], [0.82, 12.12, 8.32], [2.46, 13.55, 8.34], [0.82, 6.22, 8.57], [2.46, 0.86, 9.14], [0.82, 8.76, 9.51], [0.82, 4.02, 9.37], [0.82, 1.89, 9.82], [0.82, 11.64, 10.31], [2.46, 9.77, 10.35], [0.82, 6.84, 10.67], [2.46, 5.14, 10.67], [2.46, 0.16, 11.07], [2.46, 12.65, 11.43], [2.46, 7.93, 11.46], [0.82, 1.16, 11.95], [2.46, 10.57, 12.43], [0.82, 3.22, 12.51], [2.46, 4.52, 12.71], [0.82, 13.14, 12.94], [0.82, 6.15, 13.2], [2.46, 7.76, 13.5], [0.82, 10.9, 13.71], [2.46, 1.22, 13.76], [0.82, 8.9, 14.46], [2.46, 13.8, 14.51], [0.82, 2.36, 14.72], [2.46, 3.98, 15.02], [2.46, 11.56, 15.28], [0.82, 5.61, 15.51], [2.46, 6.91, 15.71], [0.82, 14.13, 15.78], [2.46, 9.03, 16.28], [0.82, 2.24, 16.78], [0.82, 12.02, 16.86], [0.82, 9.97, 17.19], [0.82, 5.06, 17.57], [2.46, 3.24, 17.63], [0.82, 0.34, 17.83], [2.46, 13.09, 17.89], [2.46, 8.18, 18.28], [2.46, 6.13, 18.61], [2.46, 1.34, 18.68], [0.82, 9.12, 19.19], [2.46, 4.02, 19.68], [0.82, 11.24, 19.76], [2.46, 12.54, 19.95], [0.82, 6.6, 20.18], [0.82, 14.17, 20.45], [2.46, 1.22, 20.75], [0.82, 4.35, 20.95], [2.46, 9.25, 21.0], [0.82, 2.36, 21.71], [2.46, 7.25, 21.76], [0.82, 10.39, 21.96], [2.46, 12.0, 22.26], [2.46, 5.01, 22.53], [0.82, 13.63, 22.76], [2.46, 0.36, 22.96], [0.82, 7.58, 23.03], [2.46, 2.48, 23.52], [0.82, 10.27, 24.03], [0.82, 5.47, 24.1], [0.82, 3.43, 24.44], [0.82, 13.09, 24.82], [2.46, 11.27, 24.88], [0.82, 8.36, 25.08], [2.46, 6.54, 25.14], [2.46, 1.63, 25.52], [2.46, 14.16, 25.85], [2.46, 9.37, 25.93], [0.82, 2.58, 26.43], [2.46, 12.05, 26.93], [0.82, 4.7, 27.0], [2.46, 6.0, 27.2], [0.82, 0.05, 27.43], [0.82, 7.63, 27.7], [2.46, 9.24, 28.0], [0.82, 12.38, 28.2], [2.46, 2.7, 28.25], [0.82, 10.38, 28.95], [2.46, 0.71, 29.0], [0.82, 3.84, 29.21], [2.46, 5.46, 29.51], [2.46, 13.04, 29.77], [0.82, 7.09, 30.0], [2.46, 8.42, 30.27], [0.82, 1.0, 30.26], [2.46, 10.47, 30.95], [0.82, 3.73, 31.24], [0.82, 13.43, 31.22], [0.82, 11.45, 31.88], [0.82, 6.63, 32.08], [2.46, 4.71, 32.06], [0.82, 1.75, 32.32], [2.46, 14.34, 32.31], [2.46, 9.72, 33.06], [2.46, 7.62, 33.18], [2.46, 2.78, 33.11], [0.82, 10.53, 34.08], [2.46, 5.52, 34.01], [0.82, 12.58, 34.93], [2.46, 13.87, 34.3], [0.82, 7.9, 34.85], [0.82, 0.88, 34.38], [2.46, 2.24, 35.1], [0.82, 5.78, 35.24], [0.82, 3.43, 35.73], [0.82, 7.13, 54.39], [2.46, 6.57, 53.36], [0.82, 5.48, 52.49], [2.46, 7.99, 51.93], [0.82, 8.93, 51.02], [2.46, 4.99, 50.1], [0.82, 7.41, 49.64], [2.46, 6.5, 48.72], [0.82, 5.62, 47.78], [2.46, 8.04, 47.35], [0.82, 8.93, 46.41], [2.46, 4.96, 45.47], [0.82, 7.39, 45.04], [2.46, 6.5, 44.1], [0.82, 5.62, 43.16], [2.46, 8.04, 42.74], [0.82, 8.93, 41.8], [2.46, 5.05, 40.91], [0.82, 7.56, 40.34], [2.46, 6.65, 39.47], [0.82, 5.61, 38.86], [2.46, 8.05, 37.86], [0.82, 8.98, 36.84], [2.46, 5.46, 36.77], [0.82, 2.27, 54.39], [2.46, 1.71, 53.36], [0.82, 0.62, 52.49], [2.46, 3.14, 51.93], [0.82, 4.07, 51.02], [2.46, 0.13, 50.1], [0.82, 2.55, 49.64], [2.46, 1.65, 48.72], [0.82, 0.76, 47.78], [2.46, 3.19, 47.35], [0.82, 4.08, 46.41], [2.46, 0.11, 45.47], [0.82, 2.54, 45.04], [2.46, 1.65, 44.1], [0.82, 0.76, 43.16], [2.46, 3.19, 42.74], [0.82, 4.08, 41.8], [2.46, 0.09, 40.91], [0.82, 2.51, 40.44], [2.46, 1.54, 39.54], [0.82, 0.64, 38.6], [2.46, 3.09, 38.26], [0.82, 4.1, 37.59], [2.46, 0.21, 36.36], [0.82, 11.99, 54.39], [2.46, 11.42, 53.36], [0.82, 10.33, 52.49], [2.46, 12.85, 51.93], [0.82, 13.79, 51.02], [2.46, 9.84, 50.1], [0.82, 12.27, 49.64], [2.46, 11.36, 48.72], [0.82, 10.47, 47.78], [2.46, 12.9, 47.35], [0.82, 13.79, 46.41], [2.46, 9.82, 45.47], [0.82, 12.25, 45.04], [2.46, 11.36, 44.1], [0.82, 10.47, 43.16], [2.46, 12.9, 42.74], [0.82, 13.79, 41.8], [2.46, 9.84, 40.86], [0.82, 12.27, 40.33], [2.46, 11.28, 39.4], [0.82, 10.4, 38.43], [2.46, 12.75, 37.95], [0.82, 13.71, 37.12], [2.46, 10.06, 35.91]], "largest_force_eV_per_A": 0.046}, "notes_on_the_results": {"warnings": ["In r²SCAN's narrower gaps the two crystals' bands overlap, so charge that passes between them may make the offsets too small."]}, "run_times": ["structure search with the learned potential PET-MAD and D3 (184 atoms): 389 s on 16 vCPUs (Intel Xeon).", "r²SCAN+rVV10 potentials and edges of a bulk crystal in our DFT code, 2 runs (6 to 28 atoms): 6 s each on 16 vCPUs (AMD EPYC, Intel Xeon).", "HSE06 band edges of a bulk crystal in our DFT code (28 atoms): 8 s on 60 vCPUs (Intel Xeon).", "HSE06 band edges of a bulk crystal in our DFT code (6 atoms): 5 s on 16 vCPUs (AMD EPYC).", "r²SCAN+rVV10 relaxation of a slab in our DFT code, 3 runs (72 to 184 atoms): 78 to 2,283 s each on 16 vCPUs (AMD EPYC, Intel Xeon).", "r²SCAN+rVV10 single point of a slab in our DFT code, 3 runs (72 to 184 atoms): 29 to 250 s each on 16 vCPUs (AMD EPYC)."]}